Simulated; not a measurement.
{"material": "Im-3m K(110) on F-43m AlSb(110)", "family": "metals on semiconductors and insulators", "design": {"substrate": "AlSb", "film": "K", "fit": 1}, "method": "One abrupt interface between two stoichiometric slabs in vacuum, at 0 K, with the film strained to the substrate. Indices are on the axes of each space group's standard setting. Each crystal was relaxed beforehand in r²SCAN+rVV10 in VASP. The learned potential PET-MAD ranked its faces and endings, and with D3 chose the arrangement, and but for magnetic metals and some other magnets set the film's thinning and inner displacements and each slab's far face, which DFT holds as they are. r²SCAN+rVV10 in our DFT code (PAW, 480 eV, dipole correction) relaxed up to 6 Å on each side of the interface, and the same atoms of each slab alone, for up to three pairs of endings. The values are those of the pair with the highest work of separation less the cost of its two cuts, which is the potential's less what the bare slabs gain in DFT. Band edges are those of the unstrained bulk crystals in HSE06, plus any spin–orbit shift from r²SCAN in VASP, lined up by the atoms' potentials in each slab's middle, and followed to the interface along any field there.", "check_against_measurements": {"summary": "The barriers were compared with published measurements on 249 pairs, whatever face was measured and with a pair's two barriers related by its measured gap, and were 0.45 eV off for electrons and 0.53 for holes (root mean square), with the largest misses on wide gaps. Their differences between two substrates under one metal beat predicting none, though for electrons only narrowly without the gaps of over 5 eV, but those between two metals on one substrate didn't: they were 0.44 eV off against 0.38, though 70% of those measured at 0.2 eV or more had the right sign. The works were compared with those of 62 pairs, mostly from liquid drops on ceramics or glass and then raised by 28% (the median by which the solid metals' calculated surface energies exceed their liquids' measured surface tensions), and were 0.76 J/m² too high on average, most of all on nitrides, SiC and diamond, and their differences were worse than predicting none (1.04 against 0.54 J/m²). The dipole is unchecked. Where two metals' barriers were calculated to differ by 0.65 eV or more, the measured difference was typically a third of that, so a ranking of metals is the calculation's, and may not hold in real contacts. The 25 electron barriers that were calculated at 0.6 eV or less, with 1.5 eV or more for holes, were 0.5 eV too low on average. About a fifth of the library was added after this comparison: most of its magnets, ordered alloys and semimetals, every crystal of over 24 atoms, and those with Pr, Nd or a noble gas. Eleven electron barriers with those metals, seven of them Cr's, were then 0.77 eV off, or 0.43 without Cr on BN, which was 2.2 eV too low. Three more were stopped unfinished.", "properties": {"electron barrier": {"bar": "missed, with an error in a change of substrate of 0.63 eV, against a bar of 0.40 and 1.31 for predicting no change", "least_change_taken_as_resolved": "0.65 eV"}, "hole barrier": {"bar": "missed, with an error in a change of substrate of 0.80 eV, against a bar of 0.40 and 1.71 for predicting no change", "least_change_taken_as_resolved": "0.8 eV"}}, "failed": {"a barrier's change between two metals on one substrate": "an error of 0.44 eV, against a bar of 0.40 and 0.38 for predicting no change", "work of separation": "an error in a change of 1.04 J/m², against a bar of 0.45 and 0.54 for predicting no change"}}, "known_limit": "Against measurements of liquid metals on crystals with a gap, this method's works of separation did worse than predicting no change. They are those of ideal, clean faces, and can be many times the measured ones, above all on diamond, SiC and nitrides. Our DFT code often warns that a k-mesh, which is shifted off Γ, lacks the crystal's symmetry. For 107 bulk crystals with that warning, the HSE06 gaps were within 0.1 eV of VASP's. Its effect on the slabs is untested.", "warnings": ["Nothing tests how far the two crystals would react in time, or whether this interface could be grown. Other faces, endings or oxygen contents can give very different values."], "caution": "Some of these results are doubtful; see the notes after them.", "substrate": {"formula": "AlSb", "space_group": "F-43m", "lattice_lengths_A": [6.165, 6.165, 6.165], "face": "(110)", "cells_in_the_ending": 1, "outer_planes_before_relaxing": "AlSb, AlSb at 2.2 Å", "on_the_relaxed_bare_face": "each element's outermost atom lies at a depth of 0.0 Å for Sb and 0.8 Å for Al", "hse06_gap_eV": 1.55, "r2scan_rvv10_gap_without_spin_orbit_coupling_eV": 1.45, "spin_orbit_coupling_included": true, "bare_ionisation_energy_eV": 5.07, "bare_electron_affinity_eV": 3.51}, "film": {"formula": "K", "space_group": "Im-3m", "lattice_lengths_A": [5.304, 5.304, 5.304], "face": "(110)", "cells_in_the_ending": 1, "outer_planes_before_relaxing": "K, K at 3.8 Å", "note": "The lattice lengths are the unstrained crystal's, and the bare levels the strained film's.", "bare_work_function_eV": 2.41}, "fit": "4 cells of K(110) on 3 of AlSb(110), with [1-10] along [1-1-2], in 80.6 Å² and 82 atoms; the film is strained by +0.7% and +0.7% in the plane and −0.4% along its normal", "values": {"electron_barrier_eV": 1.05, "hole_barrier_eV": 0.5, "work_of_separation_J_per_m2": 0.89, "shortest_distance_across_A": 3.37, "interface_dipole_eV": -2.15}, "standard_errors": {}, "definitions": {"electron_barrier_eV": "The substrate's conduction edge less the Fermi level.", "hole_barrier_eV": "The Fermi level less the substrate's valence edge.", "work_of_separation_J_per_m2": "The energy to part the interface into two relaxed slabs, with the film still strained.", "shortest_distance_across_A": "The shortest distance between an atom of the substrate and one of the film.", "interface_dipole_eV": "How far joining raises the film's levels against the substrate's, from where a common vacuum level puts them."}, "search": ["the learned potential PET-MAD, with D3's dispersion, relaxed 32 placings, and has a work of separation of 0.90 J/m² for this one", "AlSb ends, before relaxing and in one cell of its face, in AlSb, AlSb at 2.2 Å"], "other_endings": [], "bonding": "shortest distance across 3.37 Å (K–Al, the film's atom first); contacts within 1.17 times their covalent radii and 0.7 Å of both atoms' shortest: K–Al 7.4 per nm² at 3.37–3.72 Å, K–Sb 17.4 per nm² at 3.40–3.96 Å", "structure": {"cell_A": [[4.359, 6.165, 0.0], [-8.719, 6.165, 0.0], [0.0, 0.0, 50.4]], "symbols": "Al Sb Al Sb Al Sb Al Sb Al Sb Al Sb Al Sb Al Sb Al Sb Al Sb Al Sb Al Sb Al Sb Al Sb Al Sb Al Sb Al Sb Al Sb Al Sb Al Sb Al Sb Al Sb Al Sb Al Sb Al Sb Al Sb Al Sb Al Sb Al Sb Al Sb Al Sb Al Sb Al Sb K K K K K K K K K K K K K K K K", "substrate_atoms": 66, "positions_from_the_learned_potential_A": [[-4.37, 6.65, 8.42], [-2.18, 7.9, 7.61], [-2.18, 9.22, 9.94], [-4.36, 10.77, 10.08], [-4.36, 6.19, 12.24], [-2.18, 7.74, 12.19], [-2.18, 9.25, 14.4], [-4.36, 10.79, 14.4], [-4.36, 6.17, 16.58], [-2.18, 7.71, 16.58], [-2.18, 9.25, 18.76], [-4.36, 10.79, 18.76], [-4.36, 6.17, 20.94], [-2.18, 7.71, 20.94], [-2.18, 9.25, 23.11], [-4.36, 10.79, 23.11], [-4.34, 6.17, 25.25], [-2.16, 7.72, 25.33], [-2.2, 9.3, 27.5], [-4.41, 10.82, 27.58], [-4.96, 7.07, 29.03], [-2.22, 7.72, 29.75], [-0.01, 0.49, 8.42], [-6.54, 7.9, 7.61], [-6.54, 9.22, 9.94], [0.0, 4.61, 10.08], [-0.0, 0.02, 12.24], [-6.54, 7.74, 12.19], [-6.54, 9.25, 14.4], [0.0, 4.62, 14.4], [0.0, 0.0, 16.58], [-6.54, 7.71, 16.58], [-6.54, 9.25, 18.76], [0.0, 4.62, 18.76], [-8.72, 6.17, 20.94], [-6.54, 7.71, 20.94], [2.18, 3.08, 23.11], [0.0, 4.62, 23.11], [4.32, 6.13, 25.33], [-6.55, 7.65, 25.2], [-6.46, 8.8, 27.57], [0.11, 4.46, 27.4], [-8.09, 6.92, 29.0], [-6.5, 6.76, 31.26], [-0.01, 6.65, 8.42], [-2.18, 1.73, 7.61], [-2.18, 3.06, 9.94], [-4.36, 4.61, 10.08], [-0.0, 6.19, 12.24], [-2.18, 1.57, 12.19], [-2.18, 3.08, 14.4], [-4.36, 4.62, 14.4], [0.0, 6.17, 16.58], [-2.18, 1.54, 16.58], [-2.18, 3.08, 18.76], [-4.36, 4.62, 18.76], [0.0, 6.17, 20.94], [-2.18, 1.54, 20.94], [-2.18, 3.08, 23.11], [-4.36, 4.62, 23.11], [0.02, 6.16, 25.29], [-2.19, 1.58, 25.35], [-2.25, 3.15, 27.55], [-4.44, 4.78, 27.51], [0.03, 6.72, 28.72], [-2.08, 1.54, 29.78], [-2.03, 8.77, 42.79], [0.14, 7.23, 39.06], [-2.26, 8.88, 35.57], [-0.03, 7.26, 32.45], [-6.39, 7.23, 42.79], [-4.21, 5.69, 39.06], [-6.39, 7.1, 34.66], [-4.01, 4.38, 30.85], [2.33, 5.69, 42.79], [-4.21, 10.31, 39.06], [2.41, 5.46, 35.48], [-4.29, 10.1, 31.04], [-2.03, 4.15, 42.79], [0.14, 2.61, 39.06], [-2.03, 4.07, 35.29], [0.44, 3.62, 30.83]], "relaxed_positions_A": [[-4.37, 6.65, 8.42], [-2.18, 7.9, 7.61], [-2.18, 9.22, 9.94], [-4.36, 10.77, 10.08], [-4.36, 6.19, 12.24], [-2.18, 7.74, 12.19], [-2.18, 9.25, 14.4], [-4.36, 10.79, 14.4], [-4.36, 6.17, 16.58], [-2.18, 7.71, 16.58], [-2.18, 9.25, 18.76], [-4.36, 10.79, 18.76], [-4.36, 6.17, 20.94], [-2.18, 7.71, 20.94], [-2.18, 9.25, 23.11], [-4.36, 10.79, 23.11], [-4.36, 6.18, 25.25], [-2.18, 7.73, 25.33], [-2.19, 9.31, 27.51], [-4.4, 10.82, 27.57], [-4.87, 7.07, 29.0], [-2.2, 7.76, 29.79], [-0.01, 0.49, 8.42], [-6.54, 7.9, 7.61], [-6.54, 9.22, 9.94], [0.0, 4.61, 10.08], [-0.0, 0.02, 12.24], [-6.54, 7.74, 12.19], [-6.54, 9.25, 14.4], [0.0, 4.62, 14.4], [0.0, 0.0, 16.58], [-6.54, 7.71, 16.58], [-6.54, 9.25, 18.76], [0.0, 4.62, 18.76], [-8.72, 6.17, 20.94], [-6.54, 7.71, 20.94], [2.18, 3.08, 23.11], [0.0, 4.62, 23.11], [4.35, 6.13, 25.32], [-6.55, 7.68, 25.22], [-6.47, 8.75, 27.64], [0.12, 4.47, 27.41], [-8.16, 6.95, 28.98], [-6.51, 6.79, 31.19], [-0.01, 6.65, 8.42], [-2.18, 1.73, 7.61], [-2.18, 3.06, 9.94], [-4.36, 4.61, 10.08], [-0.0, 6.19, 12.24], [-2.18, 1.57, 12.19], [-2.18, 3.08, 14.4], [-4.36, 4.62, 14.4], [0.0, 6.17, 16.58], [-2.18, 1.54, 16.58], [-2.18, 3.08, 18.76], [-4.36, 4.62, 18.76], [0.0, 6.17, 20.94], [-2.18, 1.54, 20.94], [-2.18, 3.08, 23.11], [-4.36, 4.62, 23.11], [0.01, 6.18, 25.29], [-2.17, 1.58, 25.35], [-2.24, 3.14, 27.56], [-4.41, 4.76, 27.49], [0.01, 6.69, 28.8], [-2.1, 1.55, 29.81], [-2.05, 8.75, 42.91], [0.13, 7.21, 39.18], [-2.24, 8.87, 35.61], [-0.03, 7.25, 32.46], [-6.4, 7.21, 42.91], [-4.23, 5.67, 39.18], [-6.41, 7.12, 34.57], [-4.01, 4.41, 30.87], [2.31, 5.67, 42.91], [-4.23, 10.29, 39.18], [2.42, 5.51, 35.57], [-4.3, 10.13, 31.04], [-2.05, 4.13, 42.91], [0.13, 2.59, 39.18], [-2.02, 4.08, 35.44], [0.41, 3.6, 30.84]], "largest_force_eV_per_A": 0.021}, "notes_on_the_results": {"warnings": ["The joined cell has rearranged, moving an atom of Sb in AlSb by 1.8 Å and an atom of K in K by 1.5 Å, and another search could end elsewhere.", "In the joined cell, through much of the slab of K, some distances between neighbours have changed by about 0.5 Å beyond any strain, so it may no longer have the structure that is named."]}, "run_times": ["structure search with the learned potential PET-MAD and D3 (82 atoms): 127 s on 16 vCPUs (AMD EPYC).", "r²SCAN+rVV10 potentials and edges of a bulk crystal in our DFT code (2 atoms): 8 s on 16 vCPUs (AMD EPYC).", "HSE06 band edges of a bulk crystal in our DFT code (2 atoms): 15 s on 16 vCPUs (AMD EPYC).", "r²SCAN+rVV10 relaxation of a slab in our DFT code, 2 runs (66 to 82 atoms): 34 to 175 s each on 16 vCPUs (AMD EPYC).", "r²SCAN+rVV10 single point of a slab in our DFT code, 2 runs (66 to 82 atoms): 67 to 158 s each on 16 vCPUs (AMD EPYC).", "r²SCAN+rVV10 relaxation of a slab in our DFT code (16 atoms): 26 s on 16 vCPUs (AMD EPYC).", "r²SCAN+rVV10 single point of a slab in our DFT code (16 atoms): 52 s on 16 vCPUs (AMD EPYC)."]}